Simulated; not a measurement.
{"formula": "SrSc5In3", "space_group": "P6_3/mcm", "property": "Bader charges", "method": {"name": "r²SCAN, with Bader's analysis of the density", "program": "our DFT code", "known_error": "In our tests on over 100 crystals, our DFT code's and VASP's mean charges of an element differed by 0.01 e in the median, and by about 0.3 e at most, in perchlorates, where our DFT code's match a calculation with all the electrons."}, "notes": ["Sites are numbered by element in the order of the structure's list, and are given only where an element's atoms differ by 0.05 e or more.", "A Bader charge is not an oxidation state: in a salt it's usually smaller, and in an alloy it also counts how the atoms share the space.", "Our own script averages the atoms' charges, and gives any maximum of the density on a bond between two like atoms of a non-metal or metalloid to those atoms.", "Electrons between the atoms, as in an electride, count as an atom's unless the density has a maximum there.", "The remaining notes are on the crystal's structure and ground state.", "r²SCAN can give a metal moments that are too large, or that the real one lacks, and can choose the wrong order."], "caution": "The crystal's structure or ground state is in some doubt; see the notes after the results.", "structure": {"cell": {"a": 8.913, "c": 6.516}, "sites": [["Sc", "4d", "1/3", "2/3", 0], ["Sc", "6g", 0.3398, 0, 0.25], ["Sr", "2b", 0, 0, 0], ["In", "6g", 0.6608, 0, 0.25]], "relaxed_in": "r²SCAN", "starting_structure": "a guess, made by putting other elements into a known structure and scaling its cell"}, "values": {"mean_charges_e": {"Sr": 1.08, "Sc": 1.23, "In": -2.41}, "charges_of_unlike_sites_e": {"Sc1": 1.2, "Sc2": 1.25}, "mean_basin_volumes_Å3": {"Sc": 15.4, "Sr": 19.5, "In": 42.5}}, "ground_state": {"method": "r²SCAN", "program": "our DFT code", "energy_above_hull_meV_per_atom": 108, "magnetic_order": "ferromagnetic", "kind_of_order_is_decided_in_this_method": false}, "notes_on_the_results": {"notes": ["The remaining notes are on the crystal's structure and ground state.", "The magnetic order is undecided, since the lowest states are too close to rank with confidence."]}, "run_times": {"this_property": ["Our DFT code, r²SCAN single point with Bader charges (18 atoms, 288 k-points, spin-polarised): 1.9 min on 16 vCPUs (Intel Xeon)."]}}